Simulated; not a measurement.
{"material": "Fd-3m PrPt₂(100) on P4/nmm Ba₂OTe(001)", "family": "metals on semiconductors and insulators", "design": {"substrate": "Ba2OTe", "film": "PrPt2", "fit": 1}, "method": "One abrupt interface between two stoichiometric slabs in vacuum, at 0 K, with the film strained to the substrate. Indices are on the axes of each space group's standard setting. Each crystal was relaxed beforehand in r²SCAN+rVV10 in VASP. The learned potential PET-MAD ranked its faces and endings, and with D3 chose the arrangement, and but for magnetic metals and some other magnets set the film's thinning and inner displacements and each slab's far face, which DFT holds as they are. r²SCAN+rVV10 in our DFT code (PAW, 480 eV, dipole correction) relaxed up to 6 Å on each side of the interface, and the same atoms of each slab alone, for up to three pairs of endings. The values are those of the pair with the highest work of separation less the cost of its two cuts, which is the potential's less what the bare slabs gain in DFT. Band edges are those of the unstrained bulk crystals in HSE06, plus any spin–orbit shift from r²SCAN in VASP, lined up by the atoms' potentials in each slab's middle, and followed to the interface along any field there.", "check_against_measurements": {"summary": "The barriers were compared with published measurements on 249 pairs, whatever face was measured and with a pair's two barriers related by its measured gap, and were 0.45 eV off for electrons and 0.53 for holes (root mean square), with the largest misses on wide gaps. Their differences between two substrates under one metal beat predicting none, though for electrons only narrowly without the gaps of over 5 eV, but those between two metals on one substrate didn't: they were 0.44 eV off against 0.38, though 70% of those measured at 0.2 eV or more had the right sign. The works were compared with those of 62 pairs, mostly from liquid drops on ceramics or glass and then raised by 28% (the median by which the solid metals' calculated surface energies exceed their liquids' measured surface tensions), and were 0.76 J/m² too high on average, most of all on nitrides, SiC and diamond, and their differences were worse than predicting none (1.04 against 0.54 J/m²). The dipole is unchecked. Where two metals' barriers were calculated to differ by 0.65 eV or more, the measured difference was typically a third of that, so a ranking of metals is the calculation's, and may not hold in real contacts. The 25 electron barriers that were calculated at 0.6 eV or less, with 1.5 eV or more for holes, were 0.5 eV too low on average. About a fifth of the library was added after this comparison: most of its magnets, ordered alloys and semimetals, every crystal of over 24 atoms, and those with Pr, Nd or a noble gas. Eleven electron barriers with those metals, seven of them Cr's, were then 0.77 eV off, or 0.43 without Cr on BN, which was 2.2 eV too low. Three more were stopped unfinished.", "properties": {"electron barrier": {"bar": "missed, with an error in a change of substrate of 0.63 eV, against a bar of 0.40 and 1.31 for predicting no change", "least_change_taken_as_resolved": "0.65 eV"}, "hole barrier": {"bar": "missed, with an error in a change of substrate of 0.80 eV, against a bar of 0.40 and 1.71 for predicting no change", "least_change_taken_as_resolved": "0.8 eV"}}, "failed": {"a barrier's change between two metals on one substrate": "an error of 0.44 eV, against a bar of 0.40 and 0.38 for predicting no change", "work of separation": "an error in a change of 1.04 J/m², against a bar of 0.45 and 0.54 for predicting no change"}}, "known_limit": "Against measurements of liquid metals on crystals with a gap, this method's works of separation did worse than predicting no change. They are those of ideal, clean faces, and can be many times the measured ones, above all on diamond, SiC and nitrides.", "warnings": ["The 4f electrons of Pr are held in the core, as for a trivalent atom, by pslibrary's PAW files with an added f projector that was set by agreement with VASP.", "Nothing tests how far the two crystals would react in time, or whether this interface could be grown. Other faces, endings or oxygen contents can give very different values."], "caution": "Some of these results are doubtful; see the notes after them.", "substrate": {"formula": "Ba2OTe", "space_group": "P4/nmm", "lattice_lengths_A": [5.042, 5.042, 9.982], "face": "(001)", "cells_in_the_ending": 1, "outer_planes_before_relaxing": "Ba, Te at 0.4 Å, O at 2.4 Å", "on_the_relaxed_bare_face": "each element's outermost atom lies at a depth of 0.0 Å for Ba, 0.3 Å for Te and 2.4 Å for O", "hse06_gap_eV": 2.42, "r2scan_rvv10_gap_without_spin_orbit_coupling_eV": 2.1, "spin_orbit_coupling_included": true, "bare_ionisation_energy_eV": 4.44, "bare_electron_affinity_eV": 2.03}, "film": {"formula": "PrPt2", "space_group": "Fd-3m", "lattice_lengths_A": [7.769, 7.769, 7.769], "face": "(100)", "cells_in_the_ending": 1, "outer_planes_before_relaxing": "Pr, Pt₂ at 1.0 Å, Pr at 1.9 Å, Pt₂ at 2.9 Å", "on_the_relaxed_bare_face": "each element's outermost atom lies at a depth of 0.0 Å for Pt and 0.5 Å for Pr", "note": "The lattice lengths are the unstrained crystal's, and the bare levels the strained film's.", "bare_work_function_eV": 3.22}, "fit": "4 cells of PrPt₂(100) on 5 of Ba₂OTe(001), with [01-1] along [120], in 127.1 Å² and 152 atoms; the film is strained by +2.6% and +2.6% in the plane and −3.4% along its normal", "values": {"electron_barrier_eV": 0.43, "hole_barrier_eV": 1.99, "work_of_separation_J_per_m2": 0.87, "shortest_distance_across_A": 3.01, "interface_dipole_eV": 0.76}, "standard_errors": {"work_of_separation_J_per_m2": 0.02, "electron_barrier_eV": 0.04, "hole_barrier_eV": 0.04, "interface_dipole_eV": 0.56, "shortest_distance_across_A": 0.15}, "definitions": {"electron_barrier_eV": "The substrate's conduction edge less the Fermi level.", "hole_barrier_eV": "The Fermi level less the substrate's valence edge.", "work_of_separation_J_per_m2": "The energy to part the interface into two relaxed slabs, with the film still strained.", "shortest_distance_across_A": "The shortest distance between an atom of the substrate and one of the film.", "interface_dipole_eV": "How far joining raises the film's levels against the substrate's, from where a common vacuum level puts them.", "standard_errors": "Rough allowances for tied endings, a field in a slab, charge in r²SCAN's bands or a semimetal's gap on the k-mesh. They aren't statistical, and leave out the method's own error."}, "search": ["the learned potential PET-MAD, with D3's dispersion, relaxed 30 placings of 3 pairs of endings, and has a work of separation of 0.81 J/m² for this one", "Ba₂OTe ends, before relaxing and in one cell of its face, in Ba, Te at 0.4 Å, O at 2.4 Å", "PrPt₂ ends, before relaxing and in one cell of its face, in Pr, Pt₂ at 1.0 Å, Pr at 1.9 Å, Pt₂ at 2.9 Å", "the potential has no spin, and was given La in place of Pr"], "other_endings": ["in the same DFT with PrPt₂ ending in Pt₂, Pr at 1.0 Å, Pt₂ at 1.9 Å, Pr at 2.9 Å, which ranks 0.08 J/m² behind: electron barrier 0.34 eV, hole barrier 2.07 eV, dipole +1.88 eV and work of separation 0.91 J/m², with a bare work function of 4.25 eV for PrPt₂ and Pt–Te nearest across (its joined cell's furthest atom, of Pr, moved 2.59 Å; less sure, for a rearranged joined cell)", "in the same DFT with PrPt₂ ending in Pt, Pr at 1.0 Å, Pt₂ at 1.9 Å, Pr at 2.9 Å (the cut goes through a plane of Pt₂, and leaves it partly filled, with Pt), which ranks 0.20 J/m² behind: electron barrier 0.37 eV, hole barrier 2.04 eV, dipole +1.31 eV and work of separation 0.82 J/m², with a bare work function of 3.71 eV for PrPt₂ and Pt–Te nearest across (its joined cell's furthest atom, of Pr, moved 0.86 Å)", "another pair of endings ties with the first, in this ranking or in the potential's alone, so its values could have come first"], "bonding": "shortest distance across 3.01 Å (Pt–Ba, the film's atom first); contacts within 1.17 times their covalent radii and 0.7 Å of both atoms' shortest: Pt–Ba 6.3 per nm² at 3.01–4.01 Å, Pt–Te 0.8 per nm² at 3.10 Å, Pr–Te 3.9 per nm² at 3.17–3.38 Å, Pr–Ba 1.6 per nm² at 3.69–4.60 Å", "structure": {"cell_A": [[5.042, 10.083, 0.0], [-10.083, 5.042, 0.0], [0.0, 0.0, 43.2]], "symbols": "Ba Te O Ba Ba O Te Ba Ba Te O Ba Ba O Te Ba Ba Te O Ba Ba O Te Ba Ba Te O Ba Ba O Te Ba Ba Te O Ba Ba O Te Ba Ba Te O Ba Ba O Te Ba Ba Te O Ba Ba O Te Ba Ba Te O Ba Ba O Te Ba Ba Te O Ba Ba O Te Ba Ba Te O Ba Ba O Te Ba Pt Pt Pr Pt Pt Pr Pt Pt Pr Pt Pt Pr Pt Pt Pr Pt Pt Pr Pt Pt Pr Pt Pt Pr Pt Pt Pr Pt Pt Pr Pt Pt Pr Pt Pt Pr Pt Pt Pr Pt Pt Pr Pt Pt Pr Pt Pt Pr Pt Pt Pr Pt Pt Pr Pt Pt Pr Pt Pt Pr Pt Pt Pr Pt Pt Pr Pt Pt Pr Pt Pt Pr", "substrate_atoms": 80, "positions_from_the_learned_potential_A": [[-5.04, 7.57, 6.97], [-2.52, 5.04, 7.29], [-5.04, 7.57, 9.35], [-5.05, 5.04, 10.26], [-2.53, 7.56, 10.25], [-2.52, 5.04, 11.13], [-5.04, 7.56, 13.22], [-2.52, 5.04, 13.57], [-5.04, 7.56, 16.89], [-2.52, 5.04, 17.24], [-5.04, 7.56, 19.33], [-5.01, 5.04, 20.16], [-2.51, 7.54, 20.22], [-2.46, 4.91, 21.02], [-4.88, 7.52, 22.91], [-2.44, 4.72, 23.45], [-5.04, 12.61, 6.97], [-2.52, 10.09, 7.29], [-5.04, 12.61, 9.35], [-5.05, 10.08, 10.26], [-2.53, 12.6, 10.25], [-2.52, 10.08, 11.13], [-5.04, 12.6, 13.22], [-2.52, 10.08, 13.57], [-5.04, 12.6, 16.89], [-2.52, 10.08, 17.24], [-5.04, 12.6, 19.33], [-5.04, 10.08, 20.09], [-2.53, 12.68, 20.16], [-2.6, 10.16, 21.06], [-5.18, 12.98, 23.28], [-2.87, 10.4, 23.51], [0.0, 2.52, 6.97], [-7.56, 5.04, 7.29], [0.0, 2.53, 9.35], [5.04, 10.08, 10.26], [-7.57, 7.56, 10.25], [-7.56, 5.04, 11.13], [-0.0, 2.52, 13.22], [-7.56, 5.04, 13.57], [-0.0, 2.52, 16.89], [-7.56, 5.04, 17.24], [-0.0, 2.52, 19.33], [-0.0, 0.01, 20.3], [-7.54, 7.55, 20.21], [-7.54, 5.09, 21.1], [0.21, 2.45, 23.44], [-7.34, 5.15, 23.62], [0.0, 7.57, 6.97], [-7.56, 10.09, 7.29], [0.0, 7.57, 9.35], [-0.01, 5.04, 10.26], [2.51, 7.56, 10.25], [2.52, 5.04, 11.13], [-0.0, 7.56, 13.22], [2.52, 5.04, 13.57], [-0.0, 7.56, 16.89], [2.52, 5.04, 17.24], [-0.0, 7.56, 19.33], [0.05, 5.03, 20.2], [2.52, 7.59, 20.22], [-7.46, 10.09, 21.18], [-0.09, 7.39, 23.08], [-7.29, 10.09, 23.59], [-5.04, 2.52, 6.97], [2.52, 10.09, 7.29], [-5.04, 2.53, 9.35], [-0.01, 10.08, 10.26], [-2.53, 2.52, 10.25], [2.52, 10.08, 11.13], [0.0, 12.6, 13.22], [2.52, 10.08, 13.57], [0.0, 12.6, 16.89], [2.52, 10.08, 17.24], [0.0, 12.6, 19.33], [-0.1, 10.09, 20.18], [-2.54, 2.46, 20.09], [2.41, 10.09, 21.1], [-0.09, 12.63, 22.98], [2.2, 10.05, 23.54], [3.1, 10.15, 36.23], [0.41, 11.5, 36.22], [-4.54, 4.53, 35.89], [-2.65, 2.01, 34.48], [-1.39, 4.52, 34.48], [-0.76, 12.09, 33.63], [-3.29, 3.9, 32.65], [-0.75, 2.62, 32.66], [1.76, 10.83, 31.7], [-3.86, 5.82, 30.81], [-5.15, 3.25, 30.78], [-1.81, 3.19, 29.56], [3.15, 10.09, 28.89], [0.67, 11.41, 28.9], [-4.76, 4.77, 28.25], [-2.12, 1.89, 26.96], [-2.37, 4.57, 26.76], [-0.07, 12.12, 26.19], [0.58, 5.11, 36.23], [-2.11, 6.46, 36.22], [-2.02, 9.57, 35.89], [-0.13, 7.05, 34.48], [1.13, 9.56, 34.48], [-3.28, 7.05, 33.63], [-0.77, 8.94, 32.65], [1.77, 7.66, 32.66], [-0.76, 5.79, 31.7], [-1.36, 10.83, 30.76], [-2.63, 8.33, 30.73], [0.52, 8.33, 29.74], [0.48, 5.32, 28.75], [-2.07, 6.64, 28.68], [-2.17, 9.74, 27.92], [-0.77, 9.36, 25.51], [1.55, 9.28, 26.94], [-4.03, 7.4, 25.95], [-1.94, 12.68, 36.23], [-4.63, 14.02, 36.22], [0.5, 2.01, 35.89], [-7.69, 4.53, 34.48], [-6.43, 7.04, 34.48], [4.28, 9.57, 33.63], [-8.33, 6.42, 32.65], [-5.79, 5.14, 32.66], [-3.28, 13.35, 31.7], [1.03, 3.36, 30.75], [-0.2, 0.68, 30.85], [-7.65, 6.06, 29.59], [-1.89, 12.65, 28.78], [-4.45, 13.85, 28.98], [0.69, 3.16, 26.7], [-7.54, 4.49, 26.97], [-6.67, 7.01, 26.95], [4.82, 9.64, 26.25], [-4.46, 7.63, 36.23], [-7.16, 8.98, 36.22], [3.02, 7.05, 35.89], [-5.17, 9.57, 34.48], [-3.91, 12.08, 34.48], [1.76, 4.53, 33.63], [-5.81, 11.46, 32.65], [-3.27, 10.19, 32.66], [-5.8, 8.31, 31.7], [3.64, 8.24, 30.75], [2.37, 5.8, 30.73], [-4.6, 10.84, 29.88], [-4.68, 7.74, 28.94], [-7.19, 8.99, 28.81], [3.05, 6.88, 27.74], [-5.28, 9.66, 26.95], [-3.98, 11.98, 27.04], [-0.33, 6.75, 26.29]], "relaxed_positions_A": [[-5.04, 7.57, 6.97], [-2.52, 5.04, 7.29], [-5.04, 7.57, 9.35], [-5.05, 5.04, 10.26], [-2.53, 7.56, 10.25], [-2.52, 5.04, 11.13], [-5.04, 7.56, 13.22], [-2.52, 5.04, 13.57], [-5.04, 7.56, 16.89], [-2.52, 5.04, 17.24], [-5.04, 7.56, 19.33], [-5.02, 5.05, 20.19], [-2.51, 7.54, 20.27], [-2.46, 4.94, 21.07], [-4.89, 7.53, 22.97], [-2.45, 4.74, 23.52], [-5.04, 12.61, 6.97], [-2.52, 10.09, 7.29], [-5.04, 12.61, 9.35], [-5.05, 10.08, 10.26], [-2.53, 12.6, 10.25], [-2.52, 10.08, 11.13], [-5.04, 12.6, 13.22], [-2.52, 10.08, 13.57], [-5.04, 12.6, 16.89], [-2.52, 10.08, 17.24], [-5.04, 12.6, 19.33], [-5.04, 10.08, 20.1], [-2.53, 12.7, 20.18], [-2.61, 10.18, 21.07], [-5.18, 13.02, 23.28], [-2.91, 10.43, 23.52], [0.0, 2.52, 6.97], [-7.56, 5.04, 7.29], [0.0, 2.53, 9.35], [5.04, 10.08, 10.26], [-7.57, 7.56, 10.25], [-7.56, 5.04, 11.13], [0.0, 2.52, 13.22], [-7.56, 5.04, 13.57], [0.0, 2.52, 16.89], [-7.56, 5.04, 17.24], [0.0, 2.52, 19.33], [-0.0, 0.03, 20.31], [-7.54, 7.57, 20.25], [-7.54, 5.12, 21.12], [0.22, 2.53, 23.44], [-7.38, 5.15, 23.67], [0.0, 7.57, 6.97], [-7.56, 10.09, 7.29], [0.0, 7.57, 9.35], [-0.01, 5.04, 10.26], [2.51, 7.56, 10.25], [2.52, 5.04, 11.13], [0.0, 7.56, 13.22], [2.52, 5.04, 13.57], [0.0, 7.56, 16.89], [2.52, 5.04, 17.24], [0.0, 7.56, 19.33], [0.05, 5.04, 20.24], [2.51, 7.61, 20.25], [-7.46, 10.13, 21.21], [-0.08, 7.42, 23.11], [-7.3, 10.14, 23.63], [-5.04, 2.52, 6.97], [2.52, 10.09, 7.29], [-5.04, 2.53, 9.35], [-0.01, 10.08, 10.26], [-2.53, 2.52, 10.25], [2.52, 10.08, 11.13], [0.0, 12.6, 13.22], [2.52, 10.08, 13.57], [0.0, 12.6, 16.89], [2.52, 10.08, 17.24], [0.0, 12.6, 19.33], [-0.1, 10.09, 20.21], [-2.54, 2.48, 20.12], [2.41, 10.12, 21.13], [-0.11, 12.66, 22.98], [2.2, 10.12, 23.57], [3.1, 10.13, 36.2], [0.4, 11.48, 36.19], [-4.55, 4.51, 35.86], [-2.65, 1.99, 34.45], [-1.39, 4.5, 34.45], [-0.77, 12.07, 33.6], [-3.29, 3.88, 32.62], [-0.75, 2.6, 32.63], [1.76, 10.81, 31.67], [-3.87, 5.79, 30.78], [-5.15, 3.26, 30.74], [-1.83, 3.14, 29.64], [3.09, 10.06, 28.92], [0.62, 11.4, 28.88], [-4.67, 4.73, 28.17], [-2.25, 1.84, 26.99], [-2.12, 4.5, 26.87], [-0.14, 12.09, 26.16], [0.58, 5.09, 36.2], [-2.12, 6.44, 36.19], [-2.03, 9.55, 35.86], [-0.13, 7.03, 34.45], [1.13, 9.54, 34.45], [-3.29, 7.03, 33.6], [-0.77, 8.92, 32.62], [1.77, 7.64, 32.63], [-0.76, 5.76, 31.67], [-1.39, 10.84, 30.74], [-2.63, 8.32, 30.72], [0.49, 8.31, 29.77], [0.46, 5.22, 28.77], [-2.06, 6.63, 28.69], [-2.12, 9.72, 27.9], [-0.8, 9.38, 25.39], [1.42, 9.3, 27.01], [-3.91, 7.39, 25.98], [-1.94, 12.65, 36.2], [-4.64, 14.0, 36.19], [0.5, 1.99, 35.86], [-7.69, 4.51, 34.45], [-6.44, 7.02, 34.45], [4.27, 9.55, 33.6], [-8.34, 6.4, 32.62], [-5.79, 5.12, 32.63], [-3.29, 13.33, 31.67], [1.07, 3.29, 30.74], [-0.19, 0.69, 30.79], [-7.48, 5.97, 29.67], [-1.88, 12.67, 28.72], [-4.47, 13.86, 28.97], [0.67, 2.96, 26.76], [-7.67, 4.56, 27.0], [-6.53, 6.95, 27.01], [4.65, 9.54, 26.27], [-4.46, 7.61, 36.2], [-7.16, 8.96, 36.19], [3.02, 7.03, 35.86], [-5.17, 9.55, 34.45], [-3.92, 12.06, 34.45], [1.75, 4.51, 33.6], [-5.82, 11.44, 32.62], [-3.27, 10.16, 32.63], [-5.81, 8.29, 31.67], [3.65, 8.22, 30.75], [2.36, 5.78, 30.71], [-4.55, 10.82, 29.85], [-4.63, 7.72, 28.94], [-7.16, 8.93, 28.81], [3.03, 6.82, 27.88], [-5.22, 9.63, 27.01], [-3.99, 11.98, 27.05], [-0.24, 6.78, 26.34]], "largest_force_eV_per_A": 0.045}, "notes_on_the_results": {"warnings": ["The joined cell has rearranged, moving an atom of Pr in PrPt₂ by 3.0 Å, and another search could end elsewhere.", "Alone, the slab of PrPt₂ has rearranged, moving an atom of Pr by 2.8 Å, much as in the joined cell. Its bare levels are that slab's, and the work is measured against it."]}, "run_times": ["structure search with the learned potential PET-MAD and D3 (152 atoms): 392 s on 16 vCPUs (AMD EPYC).", "r²SCAN+rVV10 potentials and edges of a bulk crystal in our DFT code (8 atoms): 6 s on 16 vCPUs (AMD EPYC).", "HSE06 band edges of a bulk crystal in our DFT code (8 atoms): 8 s on 16 vCPUs (AMD EPYC).", "r²SCAN+rVV10 relaxation of a slab in our DFT code, 7 runs (72 to 152 atoms): 88 to 977 s each on 16 vCPUs (Intel Xeon).", "r²SCAN+rVV10 single point of a slab in our DFT code, 3 runs (152 atoms): 301 to 811 s each on 60 vCPUs (AMD EPYC, Intel Xeon).", "r²SCAN+rVV10 single point of a slab in our DFT code, 4 runs (72 to 80 atoms): 176 to 418 s each on 16 vCPUs (AMD EPYC, Intel Xeon)."]}